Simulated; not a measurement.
{"series": "Substitutes for Ta, and its vacancy, at the 1/2⟨111⟩ edge dislocation in Ta", "what_changes": "the defect", "about": "These values are gathered from the members' own records, and the series may have further members that aren't given here. A pair of members is compared in the methods that have both. The methods disagree on it if two put it in opposite orders, each by more than any stated margin, and it's otherwise too close to tell if one is within that margin. Signs are counted likewise. A percentage is null where the mean size is within the margin. Agreement between methods doesn't show that they're right.", "quantities": [{"quantity": "the binding energy at the best place found, in eV (positive for attraction)", "methods_and_checks": ["Plane-wave PAW DFT, on periodic arrays of dislocations 1 to 4 nm apart. PBEsol relaxed the structures, or RPBE those of Fe, Co and Ni, and the other methods are single points. This kind of calculation narrowly missed its check against measurements. r²SCAN gave 9 of 13 bindings within a factor of 1.5 (median error 18%), while H in Al, N in Fe, O in Ta and Ag in Al were 36 to 70% too weak. Differences between like cases had 13 of 16 signs right, but a median error of 53%, where 50% was allowed. That covers only the hosts Al, Fe, Ni, Cu, Ag, Ta and W."], "members": [{"member": "vacancy", "PBEsol": 1.98, "r²SCAN": 1.96, "RPBE": 1.8}, {"member": "Mg", "PBEsol": 0.37, "r²SCAN": 0.33, "RPBE": 0.34}, {"member": "Al", "PBEsol": 0.48, "r²SCAN": 0.47, "RPBE": 0.46}, {"member": "Si", "PBEsol": 1.02, "r²SCAN": 1.03, "RPBE": 1.0}, {"member": "P", "PBEsol": 1.47, "r²SCAN": 1.46, "RPBE": 1.4}, {"member": "S", "PBEsol": 1.62, "r²SCAN": 1.62, "RPBE": 1.49}, {"member": "Ar", "PBEsol": 1.13, "r²SCAN": 1.17, "RPBE": 1.24}, {"member": "Sc", "PBEsol": 0.68, "r²SCAN": 0.67, "RPBE": 0.65}, {"member": "Ti", "PBEsol": 0.35, "r²SCAN": 0.31, "RPBE": 0.28}, {"member": "V", "PBEsol": 0.53, "r²SCAN": 0.47, "RPBE": 0.47}, {"member": "Cr", "PBEsol": 0.62, "r²SCAN": 0.59, "RPBE": 0.56}, {"member": "Mn", "PBEsol": 0.73, "r²SCAN": 0.71, "RPBE": 0.65}, {"member": "Fe", "PBEsol": 0.83, "r²SCAN": 0.72, "RPBE": 0.76}, {"member": "Co", "PBEsol": 0.9, "r²SCAN": 0.78, "RPBE": 0.84}, {"member": "Ni", "PBEsol": 0.88, "r²SCAN": 0.92, "RPBE": 0.81}, {"member": "Cu", "PBEsol": 0.75, "r²SCAN": 0.78, "RPBE": 0.68}, {"member": "Zn", "PBEsol": 0.61, "r²SCAN": 0.62, "RPBE": 0.54}, {"member": "Ga", "PBEsol": 0.63, "r²SCAN": 0.63, "RPBE": 0.58}, {"member": "Ge", "PBEsol": 0.82, "r²SCAN": 0.82, "RPBE": 0.77}, {"member": "Y", "PBEsol": 1.23, "r²SCAN": 1.24, "RPBE": 1.19}, {"member": "Zr", "PBEsol": 0.62, "r²SCAN": 0.64, "RPBE": 0.59}, {"member": "Nb", "PBEsol": 0.06, "r²SCAN": 0.06, "RPBE": 0.06}, {"member": "Mo", "PBEsol": 0.11, "r²SCAN": 0.12, "RPBE": 0.12}, {"member": "Ru", "PBEsol": 0.22, "r²SCAN": 0.24, "RPBE": 0.25}, {"member": "Rh", "PBEsol": 0.31, "r²SCAN": 0.34, "RPBE": 0.33}, {"member": "Pd", "PBEsol": 0.3, "r²SCAN": 0.33, "RPBE": 0.3}, {"member": "Ag", "PBEsol": 0.17, "r²SCAN": 0.18, "RPBE": 0.15}, {"member": "In", "PBEsol": 0.2, "r²SCAN": 0.13, "RPBE": 0.2}, {"member": "Sn", "PBEsol": 0.2, "r²SCAN": 0.1, "RPBE": 0.19}, {"member": "Sb", "PBEsol": 0.27, "r²SCAN": 0.14, "RPBE": 0.25}, {"member": "Hf", "PBEsol": 0.52, "r²SCAN": 0.52, "RPBE": 0.5}, {"member": "W", "PBEsol": 0.06, "r²SCAN": 0.07, "RPBE": 0.08}, {"member": "Re", "PBEsol": 0.07, "r²SCAN": 0.09, "RPBE": 0.11}, {"member": "Os", "PBEsol": 0.08, "r²SCAN": 0.11, "RPBE": 0.14}, {"member": "Ir", "PBEsol": 0.17, "r²SCAN": 0.21, "RPBE": 0.23}, {"member": "Au", "PBEsol": 0.13, "r²SCAN": 0.15, "RPBE": 0.15}, {"member": "Bi", "PBEsol": 0.51, "r²SCAN": 0.37, "RPBE": 0.5}], "agreement": {"margin": 0.03, "all methods": {"on_each_member's_sign": {"agree": 37, "disagree": 0}, "on_each_pair's_order": {"agree": 597, "disagree": 11, "too_close_to_tell": 58}}, "r²SCAN against PBEsol": {"on_each_member's_sign": {"agree": 37, "disagree": 0}, "on_each_pair's_order": {"agree": 605, "disagree": 6, "too_close_to_tell": 55}, "mean_difference": -0.0143, "mean_absolute_difference_as_percent_of_the_mean_size": 6.0, "mean_absolute_difference_in_changes_between_members_as_percent_of_their_mean_size": 10.4}, "RPBE against PBEsol": {"on_each_member's_sign": {"agree": 37, "disagree": 0}, "on_each_pair's_order": {"agree": 617, "disagree": 2, "too_close_to_tell": 47}, "mean_difference": -0.0262, "mean_absolute_difference_as_percent_of_the_mean_size": 7.9, "mean_absolute_difference_in_changes_between_members_as_percent_of_their_mean_size": 11.8}}}]}